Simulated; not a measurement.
{"material": "P6₃/mmc BN(0001) on F-43m ThNiSn(110)", "family": "junctions of semiconductors and insulators", "design": {"substrate": "ThNiSn", "film": "BN", "fit": 1}, "method": "One abrupt interface between two stoichiometric slabs in vacuum, at 0 K, with the film strained to the substrate. Indices are on the axes of each space group's standard setting. Each crystal was relaxed beforehand in r²SCAN+rVV10 in VASP. The learned potential PET-MAD ranked its faces and endings, and with D3 chose the arrangement, and but for magnetic metals and some other magnets set the film's thinning and inner displacements and each slab's far face, which DFT holds as they are. r²SCAN+rVV10 in our DFT code (PAW, 480 eV, dipole correction) relaxed up to 6 Å on each side of the interface, and the same atoms of each slab alone, for up to three pairs of endings. The values are those of the pair with the highest work of separation less the cost of its two cuts, which is the potential's less what the bare slabs gain in DFT. Band edges are those of the unstrained bulk crystals in HSE06, plus any spin–orbit shift from r²SCAN in VASP, lined up by the atoms' potentials in each slab's middle, and followed to the interface along any field there.", "check_against_measurements": {"summary": "The valence offsets were compared with published measurements on 103 pairs, whatever face was measured, and the conduction offsets on 40, many of them derived from measured gaps. They were 0.91 and 0.93 eV off (root mean square). Half of the valence offsets were within 0.38 eV, but 19 missed by over 1 eV, and the worst by 3.9 eV. Sorted afterwards, those with a face that is said to be made neutral by a partly filled plane, or with a warning of a field, did no better than predicting no change, and those with a gap of over 6 eV were about 1.2 eV off. The work and the dipole are unchecked. About a fifth of the library was added after this comparison: most of its magnets, ordered alloys and semimetals, every crystal of over 24 atoms, and those with Pr, Nd or a noble gas.", "properties": {"valence offset": {"bar": "missed, with a mean error in a change of 0.92 eV, against a bar of 0.35 and 1.76 for predicting no change", "least_change_taken_as_resolved": "0.95 eV"}, "conduction offset": {"bar": "missed, with a mean error in a change of 0.70 eV, against a bar of 0.35 and 1.42 for predicting no change", "least_change_taken_as_resolved": "0.95 eV"}}}, "known_limit": "Our DFT code often warns that a k-mesh, which is shifted off Γ, lacks the crystal's symmetry. For 107 bulk crystals with that warning, the HSE06 gaps were within 0.1 eV of VASP's. Its effect on the slabs is untested.", "warnings": ["Nothing tests how far the two crystals would react in time, or whether this interface could be grown. Other faces, endings or oxygen contents can give very different values."], "substrate": {"formula": "ThNiSn", "space_group": "F-43m", "lattice_lengths_A": [6.542, 6.542, 6.542], "face": "(110)", "cells_in_the_ending": 1, "outer_planes_before_relaxing": "ThNiSn, ThNiSn at 2.3 Å", "on_the_relaxed_bare_face": "each element's outermost atom lies at a depth of 0.0 Å for Sn, 0.1 Å for Th and 0.3 Å for Ni", "hse06_gap_eV": 0.23, "r2scan_rvv10_gap_without_spin_orbit_coupling_eV": 0.43, "spin_orbit_coupling_included": true, "bare_ionisation_energy_eV": 3.75, "bare_electron_affinity_eV": 3.52}, "film": {"formula": "BN", "space_group": "P6_3/mmc", "lattice_lengths_A": [2.502, 2.502, 6.471], "face": "(0001)", "cells_in_the_ending": 1, "outer_planes_before_relaxing": "BN, BN at 3.2 Å", "on_the_relaxed_bare_face": "each element's outermost atom lies at a depth of 0.0 Å for N and 0.0 Å for B", "note": "The lattice lengths are the unstrained crystal's, and the bare levels the strained film's.", "hse06_gap_eV": 5.52, "r2scan_rvv10_gap_without_spin_orbit_coupling_eV": 4.72, "spin_orbit_coupling_included": false, "bare_ionisation_energy_eV": 6.72, "bare_electron_affinity_eV": 1.21}, "fit": "11 cells of BN(0001) on 2 of ThNiSn(110), with [5-4-10] along [001], in 60.5 Å² and 192 atoms; the film is strained by +4.0% and −2.5% in the plane and +0.7% along its normal", "values": {"valence_offset_eV": -3.78, "conduction_offset_eV": 1.5, "work_of_separation_J_per_m2": 0.43, "shortest_distance_across_A": 3.24, "interface_dipole_eV": -0.81, "alignment": "straddling (type I), with the lower conduction edge in ThNiSn and the higher valence edge in ThNiSn"}, "standard_errors": {}, "definitions": {"valence_offset_eV": "The film's valence edge less the substrate's.", "conduction_offset_eV": "The film's conduction edge less the substrate's.", "work_of_separation_J_per_m2": "The energy to part the interface into two relaxed slabs, with the film still strained.", "shortest_distance_across_A": "The shortest distance between an atom of the substrate and one of the film.", "interface_dipole_eV": "How far joining raises the film's levels against the substrate's, from where a common vacuum level puts them."}, "search": ["the learned potential PET-MAD, with D3's dispersion, relaxed 32 placings, and has a work of separation of 0.31 J/m² for this one", "ThNiSn ends, before relaxing and in one cell of its face, in ThNiSn, ThNiSn at 2.3 Å", "BN ends, before relaxing and in one cell of its face, in BN, BN at 3.2 Å"], "other_endings": [], "bonding": "shortest distance across 3.24 Å (N–Th, the film's atom first); contacts within 1.17 times their covalent radii and 0.7 Å of both atoms' shortest: B–Th 1.7 per nm² at 3.37 Å", "structure": {"cell_A": [[0.0, 6.542, 0.0], [-9.252, 0.0, 0.0], [0.0, 0.0, 56.0]], "symbols": "Th Ni Sn Th Ni Sn Th Ni Sn Th Ni Sn Th Ni Sn Th Ni Sn Th Ni Sn Th Ni Sn Th Ni Sn Th Ni Sn Th Ni Sn Th Ni Sn Th Ni Sn Th Ni Sn Th Ni Sn Th Ni Sn Th Ni Sn Th Ni Sn Th Ni Sn Th Ni Sn B N B N B N B N B N B N B N B N B N B N B N B N B N B N B N B N B N B N B N B N B N B N B N B N B N B N B N B N B N B N B N B N B N B N B N B N B N B N B N B N B N B N B N B N B N B N B N B N B N B N B N B N B N B N B N B N B N B N B N B N B N B N B N B N B N B N", "substrate_atoms": 60, "positions_from_the_learned_potential_A": [[-2.32, 3.35, 7.64], [-4.63, 1.61, 7.78], [-2.32, 0.12, 7.52], [-4.63, 0.03, 9.85], [-2.32, 4.89, 9.88], [-9.25, 3.31, 9.89], [-2.31, 3.27, 12.2], [-0.0, 1.64, 12.2], [-2.31, 0.0, 12.2], [-4.63, 6.54, 14.51], [-2.31, 4.91, 14.51], [-4.63, 3.27, 14.51], [-2.31, 3.27, 16.83], [-4.63, 1.64, 16.83], [-2.31, 0.0, 16.83], [-4.63, 0.0, 19.14], [-2.31, 4.91, 19.14], [-4.63, 3.27, 19.14], [-2.31, 3.27, 21.45], [-4.63, 1.64, 21.45], [-2.31, 0.0, 21.45], [-4.63, 0.0, 23.77], [-2.31, 4.91, 23.77], [-4.63, 3.27, 23.77], [-2.31, 3.3, 26.11], [-4.63, 1.61, 26.11], [-2.3, 0.04, 26.08], [-4.64, 0.06, 28.35], [-2.3, 4.93, 28.16], [-4.63, 3.37, 28.42], [-6.94, 3.35, 7.64], [-0.0, 1.61, 7.78], [-6.95, 0.12, 7.52], [-0.0, 0.03, 9.85], [-6.94, 4.89, 9.88], [-4.63, 3.31, 9.89], [-6.94, 3.27, 12.2], [-4.63, 1.64, 12.2], [-6.94, 0.0, 12.2], [0.0, 6.54, 14.51], [-6.94, 4.91, 14.51], [0.0, 3.27, 14.51], [-6.94, 3.27, 16.83], [0.0, 1.64, 16.83], [-6.94, 0.0, 16.83], [0.0, 0.0, 19.14], [-6.94, 4.91, 19.14], [0.0, 3.27, 19.14], [-6.94, 3.27, 21.45], [0.0, 1.64, 21.45], [-6.94, 0.0, 21.45], [0.0, 0.0, 23.77], [-6.94, 4.91, 23.77], [0.0, 3.27, 23.77], [-6.94, 3.3, 26.1], [-9.25, 1.61, 26.12], [-6.94, 0.04, 26.07], [-9.23, 0.06, 28.38], [-6.93, 4.93, 28.17], [-9.24, 3.36, 28.42], [-8.73, 0.3, 48.48], [-0.59, 5.86, 48.48], [-0.62, 5.8, 45.12], [-8.76, 0.24, 45.12], [-8.74, 0.28, 41.75], [-0.61, 5.85, 41.75], [-0.61, 5.84, 38.49], [-8.74, 0.27, 38.49], [-8.75, 0.29, 35.12], [-0.61, 5.86, 35.11], [-0.65, 5.79, 31.75], [-8.78, 0.24, 31.61], [-1.16, 2.08, 48.48], [-2.27, 1.11, 48.48], [-2.3, 1.05, 45.12], [-1.19, 2.02, 45.12], [-1.17, 2.06, 41.75], [-2.29, 1.09, 41.75], [-2.29, 1.08, 38.49], [-1.17, 2.06, 38.49], [-1.18, 2.08, 35.12], [-2.3, 1.1, 35.12], [-2.32, 1.05, 31.84], [-1.21, 2.02, 31.86], [-0.32, 4.46, 48.48], [-1.43, 3.49, 48.48], [-1.46, 3.43, 45.12], [-0.35, 4.4, 45.12], [-0.33, 4.44, 41.75], [-1.45, 3.47, 41.75], [-1.45, 3.46, 38.49], [-0.33, 4.44, 38.49], [-0.34, 4.46, 35.12], [-1.46, 3.48, 35.12], [-1.49, 3.42, 31.86], [-0.37, 4.4, 31.85], [-3.68, 1.49, 48.48], [-4.8, 0.51, 48.48], [-4.83, 0.45, 45.12], [-3.71, 1.43, 45.12], [-3.7, 1.47, 41.75], [-4.81, 0.49, 41.75], [-4.82, 0.49, 38.49], [-3.7, 1.46, 38.49], [-3.7, 1.48, 35.12], [-4.82, 0.51, 35.11], [-4.85, 0.46, 31.76], [-3.73, 1.43, 31.81], [-2.84, 3.87, 48.48], [-3.96, 2.89, 48.48], [-3.99, 2.83, 45.12], [-2.87, 3.81, 45.12], [-2.86, 3.85, 41.75], [-3.97, 2.87, 41.75], [-3.97, 2.87, 38.49], [-2.86, 3.84, 38.49], [-2.86, 3.86, 35.12], [-3.98, 2.89, 35.12], [-4.01, 2.84, 31.84], [-2.89, 3.81, 31.86], [-2.0, 6.25, 48.48], [-3.12, 5.27, 48.48], [-3.14, 5.21, 45.12], [-2.03, 6.18, 45.12], [-2.01, 6.23, 41.75], [-3.13, 5.25, 41.75], [-3.13, 5.25, 38.49], [-2.02, 6.22, 38.49], [-2.02, 6.24, 35.12], [-3.14, 5.27, 35.12], [-3.16, 5.2, 31.79], [-2.05, 6.19, 31.79], [-6.2, 0.89, 48.48], [-7.32, 6.46, 48.48], [-7.35, 6.4, 45.12], [-6.23, 0.83, 45.12], [-6.22, 0.87, 41.75], [-7.34, 6.44, 41.75], [-7.34, 6.43, 38.49], [-6.22, 0.87, 38.49], [-6.23, 0.89, 35.12], [-7.34, 6.46, 35.11], [-7.37, 6.39, 31.7], [-6.25, 0.84, 31.71], [-5.36, 3.27, 48.48], [-6.48, 2.3, 48.48], [-6.51, 2.24, 45.12], [-5.39, 3.21, 45.12], [-5.38, 3.25, 41.75], [-6.5, 2.28, 41.75], [-6.5, 2.27, 38.49], [-5.38, 3.25, 38.49], [-5.38, 3.27, 35.12], [-6.5, 2.29, 35.12], [-6.53, 2.24, 31.8], [-5.42, 3.21, 31.86], [-4.52, 5.65, 48.48], [-5.64, 4.68, 48.48], [-5.67, 4.61, 45.12], [-4.55, 5.59, 45.12], [-4.54, 5.63, 41.75], [-5.66, 4.66, 41.75], [-5.66, 4.65, 38.49], [-4.54, 5.63, 38.49], [-4.54, 5.65, 35.12], [-5.66, 4.67, 35.12], [-5.69, 4.61, 31.79], [-4.57, 5.59, 31.73], [-7.89, 2.68, 48.48], [-9.0, 1.7, 48.48], [-9.03, 1.64, 45.12], [-7.92, 2.62, 45.12], [-7.9, 2.66, 41.75], [-9.02, 1.68, 41.75], [-9.02, 1.68, 38.49], [-7.9, 2.65, 38.49], [-7.91, 2.67, 35.12], [-9.03, 1.7, 35.12], [-9.06, 1.65, 31.75], [-7.94, 2.62, 31.84], [-7.04, 5.06, 48.48], [-8.16, 4.08, 48.48], [-8.19, 4.02, 45.12], [-7.07, 5.0, 45.12], [-7.06, 5.04, 41.75], [-8.18, 4.06, 41.75], [-8.18, 4.06, 38.49], [-7.06, 5.03, 38.49], [-7.07, 5.05, 35.12], [-8.18, 4.08, 35.12], [-8.21, 4.02, 31.83], [-7.1, 5.0, 31.8]], "relaxed_positions_A": [[-2.32, 3.35, 7.64], [-4.63, 1.61, 7.78], [-2.32, 0.12, 7.52], [-4.63, 0.03, 9.85], [-2.32, 4.89, 9.88], [-9.25, 3.31, 9.89], [-2.31, 3.27, 12.2], [0.0, 1.64, 12.2], [-2.31, 0.0, 12.2], [-4.63, 6.54, 14.51], [-2.31, 4.91, 14.51], [-4.63, 3.27, 14.51], [-2.31, 3.27, 16.83], [-4.63, 1.64, 16.83], [-2.31, 0.0, 16.83], [-4.63, 0.0, 19.14], [-2.31, 4.91, 19.14], [-4.63, 3.27, 19.14], [-2.31, 3.27, 21.45], [-4.63, 1.64, 21.45], [-2.31, 0.0, 21.45], [-4.63, 0.0, 23.77], [-2.31, 4.91, 23.77], [-4.63, 3.27, 23.77], [-2.31, 3.3, 26.08], [-4.63, 1.57, 26.14], [-2.32, 0.05, 26.09], [-4.64, 0.09, 28.42], [-2.32, 4.97, 28.12], [-4.63, 3.44, 28.35], [-6.94, 3.35, 7.64], [-0.0, 1.61, 7.78], [-6.95, 0.12, 7.52], [-0.0, 0.03, 9.85], [-6.94, 4.89, 9.88], [-4.63, 3.31, 9.89], [-6.94, 3.27, 12.2], [-4.63, 1.64, 12.2], [-6.94, 0.0, 12.2], [0.0, 6.54, 14.51], [-6.94, 4.91, 14.51], [0.0, 3.27, 14.51], [-6.94, 3.27, 16.83], [0.0, 1.64, 16.83], [-6.94, 0.0, 16.83], [0.0, 0.0, 19.14], [-6.94, 4.91, 19.14], [0.0, 3.27, 19.14], [-6.94, 3.27, 21.45], [0.0, 1.64, 21.45], [-6.94, 0.0, 21.45], [0.0, 0.0, 23.77], [-6.94, 4.91, 23.77], [0.0, 3.27, 23.77], [-6.94, 3.3, 26.08], [-9.25, 1.57, 26.14], [-6.94, 0.05, 26.09], [-9.26, 0.07, 28.42], [-6.94, 4.99, 28.14], [-9.25, 3.39, 28.37], [-8.75, 0.23, 48.31], [-0.61, 5.79, 48.32], [-0.64, 5.73, 44.96], [-8.78, 0.17, 44.96], [-8.76, 0.21, 41.58], [-0.63, 5.78, 41.58], [-0.63, 5.77, 38.33], [-8.77, 0.2, 38.33], [-8.74, 0.3, 35.07], [-0.61, 5.87, 35.07], [-0.62, 5.78, 31.75], [-8.75, 0.23, 31.61], [-1.18, 2.01, 48.31], [-2.3, 1.04, 48.32], [-2.32, 0.98, 44.96], [-1.21, 1.95, 44.96], [-1.19, 1.99, 41.58], [-2.31, 1.02, 41.58], [-2.31, 1.01, 38.33], [-1.2, 1.99, 38.33], [-1.17, 2.09, 35.07], [-2.29, 1.11, 35.07], [-2.3, 1.04, 31.77], [-1.18, 2.01, 31.82], [-0.34, 4.39, 48.31], [-1.46, 3.42, 48.32], [-1.48, 3.36, 44.96], [-0.37, 4.33, 44.96], [-0.35, 4.37, 41.58], [-1.47, 3.4, 41.58], [-1.47, 3.39, 38.33], [-0.35, 4.37, 38.33], [-0.33, 4.47, 35.07], [-1.45, 3.49, 35.08], [-1.46, 3.41, 31.83], [-0.34, 4.39, 31.84], [-3.7, 1.42, 48.31], [-4.82, 0.44, 48.32], [-4.85, 0.38, 44.96], [-3.73, 1.36, 44.96], [-3.72, 1.4, 41.58], [-4.84, 0.42, 41.58], [-4.84, 0.42, 38.33], [-3.72, 1.39, 38.33], [-3.7, 1.49, 35.07], [-4.82, 0.52, 35.06], [-4.82, 0.44, 31.77], [-3.7, 1.41, 31.78], [-2.86, 3.8, 48.31], [-3.98, 2.82, 48.32], [-4.01, 2.76, 44.96], [-2.89, 3.74, 44.96], [-2.88, 3.78, 41.58], [-4.0, 2.8, 41.58], [-4.0, 2.8, 38.33], [-2.88, 3.77, 38.33], [-2.85, 3.87, 35.07], [-3.97, 2.9, 35.08], [-3.98, 2.82, 31.8], [-2.86, 3.79, 31.84], [-2.02, 6.18, 48.31], [-3.14, 5.2, 48.32], [-3.17, 5.14, 44.96], [-2.05, 6.11, 44.96], [-2.04, 6.16, 41.58], [-3.15, 5.18, 41.58], [-3.16, 5.18, 38.33], [-2.04, 6.15, 38.33], [-2.01, 6.25, 35.07], [-3.13, 5.28, 35.07], [-3.14, 5.19, 31.76], [-2.02, 6.17, 31.73], [-6.22, 0.82, 48.31], [-7.34, 6.39, 48.32], [-7.37, 6.33, 44.96], [-6.25, 0.76, 44.96], [-6.24, 0.8, 41.58], [-7.36, 6.37, 41.58], [-7.36, 6.36, 38.33], [-6.24, 0.8, 38.33], [-6.22, 0.9, 35.07], [-7.34, 6.46, 35.06], [-7.34, 6.38, 31.69], [-6.22, 0.82, 31.71], [-5.38, 3.2, 48.31], [-6.5, 2.23, 48.32], [-6.53, 2.17, 44.96], [-5.41, 3.14, 44.96], [-5.4, 3.18, 41.58], [-6.52, 2.21, 41.58], [-6.52, 2.2, 38.33], [-5.4, 3.18, 38.33], [-5.38, 3.28, 35.07], [-6.5, 2.3, 35.08], [-6.5, 2.23, 31.8], [-5.39, 3.2, 31.87], [-4.54, 5.58, 48.31], [-5.66, 4.61, 48.32], [-5.69, 4.54, 44.96], [-4.57, 5.52, 44.96], [-4.56, 5.56, 41.58], [-5.68, 4.59, 41.58], [-5.68, 4.58, 38.33], [-4.56, 5.56, 38.33], [-4.54, 5.66, 35.07], [-5.65, 4.68, 35.07], [-5.67, 4.59, 31.79], [-4.55, 5.58, 31.73], [-7.91, 2.61, 48.31], [-9.02, 1.63, 48.32], [-9.05, 1.57, 44.96], [-7.94, 2.55, 44.96], [-7.92, 2.59, 41.58], [-9.04, 1.61, 41.58], [-9.04, 1.61, 38.33], [-7.92, 2.58, 38.33], [-7.9, 2.68, 35.07], [-9.02, 1.71, 35.07], [-9.03, 1.64, 31.74], [-7.91, 2.6, 31.84], [-7.07, 4.99, 48.31], [-8.18, 4.01, 48.32], [-8.21, 3.95, 44.96], [-7.1, 4.93, 44.96], [-7.08, 4.97, 41.58], [-8.2, 3.99, 41.58], [-8.2, 3.99, 38.33], [-7.08, 4.96, 38.33], [-7.06, 5.06, 35.07], [-8.18, 4.09, 35.08], [-8.19, 4.0, 31.82], [-7.07, 4.98, 31.8]], "largest_force_eV_per_A": 0.049}, "run_times": ["structure search with the learned potential PET-MAD and D3 (192 atoms): 936 s on 16 vCPUs (AMD EPYC).", "r²SCAN+rVV10 potentials and edges of a bulk crystal in our DFT code, 2 runs (3 to 4 atoms): 3 to 6 s each on 16 vCPUs (AMD EPYC).", "HSE06 band edges of a bulk crystal in our DFT code, 2 runs (3 to 4 atoms): 4 to 14 s each on 16 vCPUs (AMD EPYC).", "r²SCAN+rVV10 relaxation of a slab in our DFT code, 3 runs (60 to 192 atoms): 62 to 1,024 s each on 16 vCPUs (AMD EPYC, Intel Xeon).", "r²SCAN+rVV10 single point of a slab in our DFT code, 3 runs (60 to 192 atoms): 43 to 202 s each on 16 vCPUs (AMD EPYC, Intel Xeon)."]}